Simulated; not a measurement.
{"series": "Paramagnetic Fe on a cation's site, where that cation's formal charge and the defect's charge add to +6, with S = 2", "what_changes": "the host or the site, and with them perhaps the atom that holds the spin", "about": "These values are gathered from the members' own records, and the series may have further members that aren't given here. A pair of members is compared in the methods that have both. The methods disagree on it if two put it in opposite orders, each by more than any stated margin, and it's otherwise too close to tell if one is within that margin. Signs are counted likewise. A percentage is null where the mean size is within the margin. Agreement between methods doesn't show that they're right.", "quantities": [{"quantity": "the isotropic hyperfine coupling of ⁵⁷Fe, in MHz", "methods_and_checks": ["These are calculated by DFT in VASP, in HSE06, a dielectric-dependent PBE0, r²SCAN and PBEsol, all at HSE06's static structure, with no spin–orbit coupling. Even in the hybrids, a small isotropic part can be off by tens of per cent or more for that reason, as each record's tests on radicals show. Each cell has one k-point. For the same spin density a coupling goes as 1/S. Against measured couplings, HSE06's median error in size was 7% for nuclei other than transition-metal guests' own, which passed our check, and 39% for those, which missed it: d³ and d⁵ ions were too small, and the d⁷ and d⁸ ions of Co, Ni and Cu too large."], "members": [{"member": "Fe_Hf(+2) in Hf₀.₅Zr₀.₅O₂ in hafnia's polar orthorhombic form, with Hf and Zr in alternate (001) planes", "note": "another state is close; a small coupling of Zr is rough; perhaps not the lowest state", "HSE06": -11.7, "DD-PBE0": -11.8, "PBEsol": -10.7}, {"member": "Fe_La(+3) in hexagonal La₂O₃", "note": "never the lowest charge; perhaps not the lowest state", "HSE06": -9.66, "DD-PBE0": -9.88, "PBEsol": -9.07}, {"member": "Fe_Ti(+2) in anatase TiO₂", "note": "another state is close; perhaps not the lowest state", "HSE06": -11.9, "DD-PBE0": -11.8, "PBEsol": -10.8}, {"member": "Fe_Ti(+2) in rutile TiO₂", "HSE06": -12.2, "DD-PBE0": -11.8, "PBEsol": -10.8}]}, {"quantity": "the net spin in the space that is nearer to the guest than to any other atom, in electrons", "methods_and_checks": ["These are calculated by DFT in VASP, in HSE06, a dielectric-dependent PBE0, r²SCAN and PBEsol, all at HSE06's static structure, with no spin–orbit coupling. Even in the hybrids, a small isotropic part can be off by tens of per cent or more for that reason, as each record's tests on radicals show. Each cell has one k-point. For the same spin density a coupling goes as 1/S. Against measured couplings, HSE06's median error in size was 7% for nuclei other than transition-metal guests' own, which passed our check, and 39% for those, which missed it: d³ and d⁵ ions were too small, and the d⁷ and d⁸ ions of Co, Ni and Cu too large."], "members": [{"member": "Fe_Hf(+2) in Hf₀.₅Zr₀.₅O₂ in hafnia's polar orthorhombic form, with Hf and Zr in alternate (001) planes", "note": "another state is close; a small coupling of Zr is rough; perhaps not the lowest state", "HSE06": 2.781, "DD-PBE0": 2.658, "r²SCAN": 2.473, "PBEsol": 2.24}, {"member": "Fe_La(+3) in hexagonal La₂O₃", "note": "never the lowest charge; perhaps not the lowest state", "HSE06": 2.606, "DD-PBE0": 2.537, "r²SCAN": 2.33, "PBEsol": 2.134}, {"member": "Fe_Ti(+2) in anatase TiO₂", "note": "another state is close; perhaps not the lowest state", "HSE06": 2.713, "DD-PBE0": 2.512, "r²SCAN": 2.425, "PBEsol": 2.212}, {"member": "Fe_Ti(+2) in rutile TiO₂", "HSE06": 2.54, "DD-PBE0": 2.349, "r²SCAN": 2.332, "PBEsol": 2.173}], "agreement": {"margin": 0.02, "all methods": {"on_each_member's_sign": {"agree": 4, "disagree": 0}, "on_each_pair's_order": {"agree": 4, "disagree": 2}}, "DD-PBE0 against HSE06": {"on_each_member's_sign": {"agree": 4, "disagree": 0}, "on_each_pair's_order": {"agree": 5, "disagree": 1}, "mean_difference": -0.146, "mean_absolute_difference_as_percent_of_the_mean_size": 5.5, "mean_absolute_difference_in_changes_between_members_as_percent_of_their_mean_size": 55.9}, "r²SCAN against HSE06": {"on_each_member's_sign": {"agree": 4, "disagree": 0}, "on_each_pair's_order": {"agree": 5, "disagree": 0, "too_close_to_tell": 1}, "mean_difference": -0.27, "mean_absolute_difference_in_changes_between_members_as_percent_of_their_mean_size": 37.6}, "PBEsol against HSE06": {"on_each_member's_sign": {"agree": 4, "disagree": 0}, "on_each_pair's_order": {"agree": 5, "disagree": 1}, "mean_difference": -0.47, "mean_absolute_difference_as_percent_of_the_mean_size": 17.7, "mean_absolute_difference_in_changes_between_members_as_percent_of_their_mean_size": 66.4}}}]}